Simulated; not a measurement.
{"formula": "MgCuAl", "space_group": "Amm2", "property": "orbital make-up of the electronic states", "method": {"name": "r²SCAN, with Löwdin's projections of the states", "program": "our DFT code", "known_error": "In our tests on 61 crystals, our DFT code and VASP agreed within 0.05 eV on a centre and 1 point on a share nine times in ten, but another choice of orbitals often changes a share by 10 to 60% of itself, and typically moves a centre by 0.1 eV, or by 0.3 for an early metal's d and 0.7 for a metal's p."}, "notes": ["Our DFT code projects the states on free atoms' orbitals, made orthogonal by Löwdin's method, and our own script averages over energy, so counts and shares are approximate.", "A shell's centre is the mean energy of the middle 80% of its filled states, over all its element's atoms, and its marks are the means around their 10% and 90% points. Its count includes its share of the bonds, so a formally empty shell has one too.", "Energies are from the Fermi level, and states are counted down to −12 eV, or −17 for Al 3p. A shell may have gaps between its marks, so its centre is a mean and needn't be a level. Weight in a distant band can pull a mark far out, and the centre too.", "Densities of states are of both spins, and are converged to about 5%, except beside narrow peaks and in dips. Those at the Fermi level are averaged over about 0.1 eV, so beside a steep edge they take in its tail."], "caution": "Some of these results are doubtful; see the notes after them.", "values": {"filled_shells": {"Cu 3d": {"electrons_per_atom": 9.8, "centre_eV": -3.56, "lower_mark_eV": -4.4, "upper_mark_eV": -2.6}, "Al 3p": {"electrons_per_atom": 3.0, "centre_eV": -3.7, "lower_mark_eV": -7.4, "upper_mark_eV": -0.8}}, "states_at_the_fermi_level_per_eV_per_atom": 0.25, "mean_states_per_eV_per_atom_in_ranges_from_the_fermi_level": {"−1.5 to 0 eV": 0.32, "−0.3 to 0 eV": 0.25, "0 to 0.3 eV": 0.29, "0 to 1.5 eV": 0.3}, "shares_at_the_fermi_level_percent": {"Al 3p": 38, "Cu 3d": 8, "the rest": 54}, "states_at_the_fermi_level_per_eV_per_atom_of_its_element": {"Cu 3d": 0.059, "Al 3p": 0.28}}, "structure": {"cell": {"a": 8.26, "b": 5.162, "c": 8.847}, "sites": [["Mg", "4c", 0.18, 0, 0], ["Mg", "4c", 0.2978, 0, 0.3303], ["Cu", "4c", 0.2527, 0, 0.668], ["Cu", "4d", 0, 0.2487, 0.2596], ["Al", "2a", 0, 0, 0.5101], ["Al", "2b", 0.5, 0, 0.834], ["Al", "4e", 0.5, 0.2501, 0.083]], "relaxed_in": "r²SCAN", "starting_structure": "a guess, made by putting other elements into another crystal's structure, and relaxing or resizing it with learned potentials"}, "ground_state": {"method": "r²SCAN", "program": "our DFT code", "energy_above_hull_meV_per_atom": 51, "magnetic_order": "none"}, "notes_on_the_results": {"notes": ["Within 1.5 eV of the Fermi level the density of states, per eV and atom and averaged over about 0.1 eV, is highest (0.42) at −1.35 eV. Within 1.5 eV of the Fermi level it is lowest (0.24) at −0.10 eV.", "The rest of the states lies in shells that aren't named, such as most elements' outer s, or in no orbital, as between the atoms. At the Fermi level it is so large that the named shells are a poor description. Most metals' empty p shells aren't projected on, so their neighbours' counts and shares take in part of that weight.", "The remaining notes are on the crystal's structure and ground state.", "The crystal lies 51 meV per atom above another structure of this formula, one from our own calculations in space group Cmcm."]}, "run_times": {"this_property": ["Our DFT code, r²SCAN single point with density of states (12 atoms, 320 k-points, 1,800-point k-mesh for the density of states): 95 s on 16 vCPUs (Intel Xeon)."]}}